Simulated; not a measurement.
{"formula": "YPt2O4", "space_group": "I4_1/a", "property": "orbital make-up of the electronic states", "method": {"name": "r²SCAN, with Löwdin's projections of the states", "program": "our DFT code", "known_error": "In our tests on 61 crystals, our DFT code and VASP agreed within 0.05 eV on a centre and 1 point on a share nine times in ten, but another choice of orbitals often changes a share by 10 to 60% of itself, and typically moves a centre by 0.1 eV, or by 0.3 for an early metal's d and 0.7 for a metal's p."}, "notes": ["Our DFT code projects the states on free atoms' orbitals, made orthogonal by Löwdin's method, and our own script averages over energy, so counts and shares are approximate.", "A shell's centre is the mean energy of the middle 80% of its filled states, over all its element's atoms, and its marks are the means around their 10% and 90% points. Its count includes its share of the bonds, so a formally empty shell has one too.", "What a shell has below the lowest energy that is counted, as in the 2s bands of N, O and F, is left out, so its count can be short.", "Energies are from the Fermi level, and states are counted down to −12 eV. A shell may have gaps between its marks, so its centre is a mean and needn't be a level. Weight in a distant band can pull a mark far out, and the centre too.", "Densities of states are of both spins, and are converged to about 5%, except beside narrow peaks and in dips. Those at the Fermi level are averaged over about 0.1 eV, so beside a steep edge they take in its tail.", "The rest of the states lies in shells that aren't named, such as most elements' outer s, or in no orbital, as between the atoms. Most metals' empty p shells aren't projected on, so their neighbours' counts and shares take in part of that weight.", "The d shell of Y is wide enough to take in part of the neighbours' states, so its weight in the filled states and at the Fermi level can be too high.", "These states are calculated without spin–orbit coupling, which would split Pt 5d."], "values": {"filled_shells": {"Y 4d": {"electrons_per_atom": 1.1, "centre_eV": -4.43, "lower_mark_eV": -6.9, "upper_mark_eV": -1.2}, "Pt 5d": {"electrons_per_atom": 8.1, "centre_eV": -3.02, "lower_mark_eV": -6.5, "upper_mark_eV": -0.7}, "O 2p": {"electrons_per_atom": 4.9, "centre_eV": -4.21, "lower_mark_eV": -6.8, "upper_mark_eV": -1.1}}, "states_at_the_fermi_level_per_eV_per_atom": 0.28, "mean_states_per_eV_per_atom_in_ranges_from_the_fermi_level": {"−1.5 to 0 eV": 0.85, "−0.3 to 0 eV": 0.47, "0 to 0.3 eV": 0.11, "0 to 1.5 eV": 0.095}, "shares_at_the_fermi_level_percent": {"Pt 5d": 60, "O 2p": 32, "Y 4d": 2, "the rest": 7}, "states_at_the_fermi_level_per_eV_per_atom_of_its_element": {"Y 4d": 0.031, "Pt 5d": 0.58, "O 2p": 0.15}}, "structure": {"origin_choice": 2, "cell": {"a": 5.781, "c": 10.075}, "sites": [["Y", "4a", 0, 0.25, 0.125], ["Pt", "8d", 0, 0, 0.5], ["O", "16f", 0.1603, 0.0602, 0.3243]], "relaxed_in": "r²SCAN", "starting_structure": "a guess, made by putting other elements into another crystal's structure, and relaxing or resizing it with learned potentials"}, "ground_state": {"method": "r²SCAN", "program": "our DFT code", "energy_above_hull_meV_per_atom": 18, "magnetic_order": "none"}, "notes_on_the_results": {"notes": ["Within 1.5 eV of the Fermi level the density of states, per eV and atom and averaged over about 0.1 eV, is highest (1.38) at −1.15 eV. It stays above half of that from −2.08 to −0.88 eV, which reaches beyond those 1.5 eV. Within 1.5 eV of the Fermi level it is lowest (0.000) at the upper end of that range.", "The remaining notes are on the crystal's structure and ground state.", "Spin–orbit coupling takes the ground state's density of states at the Fermi level from 0.28 to 0.22 per eV per atom."]}, "run_times": {"this_property": ["Our DFT code, r²SCAN single point with density of states (14 atoms, 7×7×7 k-mesh, 13×13×13 k-mesh for the density of states): 20 s on 16 vCPUs (AMD EPYC)."]}}